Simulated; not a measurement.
{"reaction": "SiBr(NH2)3 + NH3 → Si(NH2)4 + HBr", "what": "Protolysis in the gas: the NH2 of NH3 takes the place of Br on Si, and that leaves with its H.", "about": "One reaction of two uncharged molecules in the gas. The first is a precursor for atomic layer or chemical vapour deposition, a fragment of one or the product of its earlier exchanges, and the other a co-reactant, etchant, by-product or radical that it may meet. Such reactions run where doses overlap, and are only analogues of those on a surface. The reaction was listed by rule, so the same pair may react faster in another way, and its molecules may never have been made. Each is taken as a monomer, though some, such as BH3 and many of Al's, dimerise. Formulas show which atoms are joined, and no multiple bonds.", "method": {"program": "PySCF 2.15.1, in Gaussian basis sets with density fitting. Elements beyond Kr have scalar-relativistic core potentials, and lighter ones no relativity.", "search": "The learned potential OrbMol-v2 searched each molecule's shapes, conformers and spins. It sought the path from random guesses with the bonds half made, and by drawing the free molecules together, and followed each saddle down on both sides. Isomers of one complex are taken to interconvert freely.", "structures": "The lowest few forms of each molecule and the lowest path's saddles were relaxed in ωB97X-D3(BJ), in def2-TZVP with def2-SVP on C and H. So were that path's intermediates, and the reactants' complex and the deepest one where the potential binds them by over 34 kJ/mol, in one whole spin. That functional also gave the harmonic vibrations (by finite differences), the dipoles, the Mayer bond orders and the Hirshfeld charges, whose free atoms are spherical, spin-restricted Hartree–Fock ones.", "energies": "Single points on those structures in def2-TZVPD, with no counterpoise correction. ωB97M-V is the main method, and each molecule has the spin that is lowest in it. Open shells are unrestricted, and so is a singlet saddle, pair's complex or molecule with a partly filled d shell, where ωB97X-D3(BJ) finds that lower. Those states were tested for stability only in that functional, from which the others start. The d⁰ molecules of Cr, Ru and Os were tested too, unless a doubt says otherwise, but are taken as open shells only where all four functionals prefer that by 8 kJ/mol or more, since exact exchange favours it. Other singlet molecules are restricted and untested. r²SCAN has no exact exchange, and usually puts barriers too low. Spin–orbit coupling is left out, but for the levels of free O, OH and halogen atoms, which are from separate first-order PBE0 runs in our DFT code.", "CCSD(T)": "On restricted Hartree–Fock orbitals with a frozen core, in def2-TZVPP, plus MP2's change on going to def2-QZVPP. It isn't extrapolated to a complete basis. Transition metals' outer s and p shells, and the d shells of Ga to Br and In to I, are correlated in these valence bases with no counterpoise correction, which overbinds their saddles and complexes (by up to 26 kJ/mol, or 39%, in a few tests in MP2).", "thermal_terms": "Ideal gases at 1 bar, of rigid rotors with unscaled harmonic vibrations, each in one conformer. The entropy of modes under about 100 cm⁻¹ is damped by Grimme's formula. All the methods share these terms.", "rates": "Transition-state theory from the free reactants over each saddle, with Eckart's tunnelling. That is in series with their meeting, as hard spheres 5 Å across, and with the products' parting, by detailed balance with such a meeting (or for a single product, with its falling apart at kT/h). They're forward rates, in the limit of high pressure, with any complex in a steady state. An error of 10 kJ/mol changes one eightfold at 300 °C. The shared entropies' error can be tenfold too, and isn't in the spread."}, "known_errors": ["Against measurements on small molecules, ωB97M-V missed three of our five marks. Its reaction enthalpies are off by 7 kJ/mol on average (8%) in 27 cases with no transition metal, which passed, and by 20 (24%) in 14 with one, which missed. Its 16 rates of abstraction are off threefold on average, which passed. Its 12 other rates are off twentyfold, and their changes between like cases by 106%, which missed. The worst are its only two of transition metals: Ti(NMe2)4 with NH3 is ten million times too slow, for no known reason, and Fe(CO)4 with H2, which changes spin, 20,000 times too fast. Its 20 activation energies are off by 7 kJ/mol (42%), which missed. In that order CCSD(T), which lacks that Ti case, is off by 6%, 16%, elevenfold, eightfold and 21%. Four more cases have no calculated rate. Nearly all the rates are of silanes and germanes, and none is of Mo, W, Ru, Rh or Ir, nor of an exchange between centres, a silylation, an addition to an oxo or a transfer of O.", "In 47 random cases with a rate, most of them small, a separate search from other random starts gave one over ten times higher in 1 (2%), by 300,000 times, and over ten times lower in 2.", "DFT refines only the potential's lowest saddle for a stage, unless that fails. "], "molecules": {"SiBr(NH2)3": {"spin": "singlet", "reacting_bonds": ["Si–Br 2.24 Å, order 1.05"], "charges_e": ["Si +0.43"], "dipole_D": 2.72, "symmetry_number": 1}, "NH3": {"spin": "singlet", "reacting_bonds": ["H–N 1.01 Å, order 1.00"], "dipole_D": 1.7, "symmetry_number": 3}, "Si(NH2)4": {"spin": "singlet", "reacting_bonds": ["Si–N 1.72 Å, order 1.18"], "charges_e": ["Si +0.46"], "dipole_D": 0.01, "symmetry_number": 4}, "HBr": {"spin": "singlet", "reacting_bonds": ["H–Br 1.42 Å, order 0.99"], "dipole_D": 0.95, "symmetry_number": 1}}, "reaction_enthalpy_at_298_K_kJ_mol": {"ωB97M-V": 34.4, "PW6B95-D3(BJ)": 37.5, "PBE0-D3(BJ)": 39.6, "r²SCAN-D4": 36.2, "CCSD(T)": 32.8, "range": "6.8 kJ/mol, 19% of their mean size", "signs": "agree"}, "of_which_zero_point_kJ_mol": -6.3, "reaction_entropy_at_298_K_J_mol_K": -24.8, "ωB97M-V_reaction_free_energy_at_1_bar_kJ_mol": {"100 °C": 43.6, "200 °C": 45.8, "300 °C": 47.8, "400 °C": 49.6}, "paths": [{"whole_spin": "singlet", "tries": 224, "path": "The lowest found. A lower one may exist.", "stages": [{"saddle_between": "the reactants' complex and an intermediate that of the reacting bonds has only the old H–N and the new Si–N, by descents on the potential, whose saddle is like this one", "imaginary_mode_cm-1": "118i", "enthalpy_over_the_free_reactants_at_298_K_kJ_mol": {"ωB97M-V": 48.4, "PW6B95-D3(BJ)": 48.7, "PBE0-D3(BJ)": 44.8, "r²SCAN-D4": 45.3, "CCSD(T)": 51.2, "range": "6.4 kJ/mol, 13% of their mean size", "signs": "agree"}, "of_which_zero_point_kJ_mol": 15.2, "entropy_at_298_K_J_mol_K": -159.1, "parting": ["Si–Br 2.46 Å, order 0.81", "H–N 1.02 Å, order 0.96"], "forming": ["Si–N 2.06 Å, order 0.57", "H–Br 2.59 Å, order 0.03"], "charge_on_the_first_reactants_atoms_e": -0.3, "structure_Å": "N 0.00 0.00 0.00; H 0.63 0.71 -0.35; H -0.88 0.08 -0.48; Si -0.10 -0.04 1.73; N -0.46 1.52 2.42; H -1.42 1.83 2.36; H -0.11 1.70 3.35; N 1.45 -0.15 2.50; H 2.14 -0.86 2.31; H 1.90 0.72 2.77; Br -2.47 -0.69 1.92; N 0.02 -2.10 1.72; H -0.73 -2.44 1.14; H 0.91 -2.40 1.33; H -0.10 -2.50 2.65"}, {"no_barrier": "On the potential the free products can fall together into an intermediate with no barrier. ωB97X-D3(BJ) single points at 18 places on that approach, from +0 to -69 kJ/mol over those molecules in their lowest spins, show none over 4 kJ/mol, though one between two of them wouldn't show, and that functional and basis tend to bind more than ωB97M-V does."}], "lowest_complexes_found": [{"what": "an intermediate that of the reacting bonds has only the old H–N and the new Si–N", "enthalpy_over_the_free_reactants_at_298_K_kJ_mol": {"ωB97M-V": -14.2, "PW6B95-D3(BJ)": -11.2, "PBE0-D3(BJ)": -21.0, "r²SCAN-D4": -21.5, "range": "10.3 kJ/mol, 61% of their mean size", "signs": "agree"}, "entropy_at_298_K_J_mol_K": -157.1, "parting": ["Si–Br 3.54 Å, order 0.11", "H–N 1.09 Å, order 0.77"], "forming": ["Si–N 1.85 Å, order 0.81", "H–Br 2.02 Å, order 0.37"], "charge_on_the_first_reactants_atoms_e": -0.3}]}], "rates": {"°C": [100, 200, 300, 400], "log10_rate_constant_cm3_per_molecule_and_s": {"ωB97M-V": [-21.5, -19.9, -18.8, -18.1], "PW6B95-D3(BJ)": [-21.6, -19.9, -18.9, -18.1], "PBE0-D3(BJ)": [-21.0, -19.5, -18.5, -17.8], "r²SCAN-D4": [-21.1, -19.6, -18.6, -17.8], "CCSD(T)": [-21.9, -20.2, -19.1, -18.3], "range": [0.9, 0.7, 0.6, 0.5]}, "ωB97M-V_log10_chance_per_collision": [-12.3, -10.7, -9.7, -8.9], "ωB97M-V_limited_at_300_°C_by": "a saddle", "ωB97M-V_tunnelling_factor_at_the_highest_saddle": [1.0, 1.0, 1.0, 1.0]}, "run_times": ["search over shapes, conformers and spins, with the learned potential OrbMol-v2, 4 runs (2 to 13 atoms): 12 to 44 s each on 4 vCPUs (AMD EPYC, Intel Xeon).", "ωB97X-D3(BJ) relaxations and vibrations, and single points in four functionals, in PySCF, 2 runs (11 to 13 atoms): 249 to 267 s each on 8 vCPUs (AMD EPYC, Intel Xeon).", "ωB97X-D3(BJ) relaxations and vibrations, and single points in four functionals, in PySCF, 2 runs (2 to 4 atoms): 10 to 16 s each on 4 vCPUs (AMD EPYC).", "search for a reaction's path, with the learned potential OrbMol-v2, 2 runs (15 atoms): 610 to 638 s each on 16 vCPUs (AMD EPYC).", "ωB97X-D3(BJ) saddle search and vibrations, and single points in four functionals, in PySCF (15 atoms): 495 s on 8 vCPUs (AMD EPYC).", "ωB97X-D3(BJ) single points along a path, in PySCF (15 atoms): 142 s on 8 vCPUs (AMD EPYC).", "ωB97X-D3(BJ) relaxation of a complex, its vibrations, and single points in four functionals, in PySCF (15 atoms): 1,463 s on 8 vCPUs (AMD EPYC).", "CCSD(T) in a triple-zeta basis, and MP2 in that and a quadruple-zeta one, in PySCF, 2 runs (11 to 15 atoms): 594 to 1,565 s each on 16 vCPUs (AMD EPYC).", "CCSD(T) in a triple-zeta basis, and MP2 in that and a quadruple-zeta one, in PySCF, 2 runs (2 to 4 atoms): 6 to 8 s each on 4 vCPUs (AMD EPYC).", "CCSD(T) in a triple-zeta basis, and MP2 in that and a quadruple-zeta one, in PySCF (13 atoms): 657 s on 8 vCPUs (AMD EPYC)."]}